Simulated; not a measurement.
{"series": "O replaced by 2 Cl, on bare monoclinic HfO₂(-111)", "what_changes": "the coverage", "about": "These values are gathered from the members' own records, and the series may have further members that aren't given here. A pair of members is compared in the methods that have both. The methods disagree on it if two put it in opposite orders, each by more than any stated margin, and it's otherwise too close to tell if one is within that margin. Signs are counted likewise. A percentage is null where the mean size is within the margin. Agreement between methods doesn't show that they're right.", "quantities": [{"quantity": "the mean energy of O(surface) + 2 HCl(g) → 2 Cl(surface) + H₂O(g), in eV", "methods_and_checks": ["r²SCAN+rVV10, on the lowest structures that a search on learned potentials and DFT's relaxations found. A mean or a change counts from the starting surface. RPBE, rev-vdW-DF2 and HSE06 are single points on the r²SCAN+rVV10 structures and lattice, and of those only rev-vdW-DF2 has dispersion. The cell keeps the untreated lattice, so a modified layer can be strained. Energies have no zero-point, thermal or spin–orbit terms, and none is a barrier. These values haven't been checked against measurements."], "members": [{"member": "0.8 per nm², or 1/3 for each (1×1) cell of the unreconstructed face", "note": "The added atoms lie on the surface, and break none of its back bonds.", "r²SCAN+rVV10": -2.42, "RPBE": -1.34, "rev-vdW-DF2": -2.08, "HSE06": -2.03}, {"member": "1.5 per nm², or 2/3 for each (1×1) cell of the unreconstructed face", "note": "The added atoms lie on the surface, and break none of its back bonds.", "r²SCAN+rVV10": -2.33, "RPBE": -1.24, "rev-vdW-DF2": -2.0, "HSE06": -1.94}, {"member": "3.1 per nm², or 4/3 for each (1×1) cell of the unreconstructed face", "note": "The added atoms lie on the surface, and break none of its back bonds.", "r²SCAN+rVV10": -1.83, "RPBE": -0.77, "rev-vdW-DF2": -1.53, "HSE06": -1.44}, {"member": "5.3 per nm², or 7/3 for each (1×1) cell of the unreconstructed face", "note": "Back bonds broken in the cell, besides those of the atoms that were exchanged: 1. Added atoms that lie beneath a neighbour: 4. Atoms other than H, N, O, S and halogens that lie over 1.2 Å from the starting places that they best match: 1 Hf (up to 5.6 Å; 1 lifted by over 1.5 Å, and at most 3.9).", "r²SCAN+rVV10": -1.12, "RPBE": -0.41, "rev-vdW-DF2": -0.94, "HSE06": -0.86}, {"member": "6.9 per nm², or 3 for each (1×1) cell of the unreconstructed face", "note": "Back bonds broken in the cell, besides those of the atoms that were exchanged: 3. Added atoms that lie beneath a neighbour: 5. Atoms other than H, N, O, S and halogens that lie over 1.2 Å from the starting places that they best match: 2 Hf (up to 5.7 Å; 2 lifted by over 1.5 Å, and at most 4.1).", "r²SCAN+rVV10": -0.81, "RPBE": -0.23, "rev-vdW-DF2": -0.67, "HSE06": -0.59}], "agreement": {"margin": 0.03, "all methods": {"on_each_member's_sign": {"agree": 5, "disagree": 0}, "on_each_pair's_order": {"agree": 10, "disagree": 0}}, "RPBE against r²SCAN+rVV10": {"on_each_member's_sign": {"agree": 5, "disagree": 0}, "on_each_pair's_order": {"agree": 10, "disagree": 0}, "mean_difference": 0.904, "mean_absolute_difference_as_percent_of_the_mean_size": 53.1, "mean_absolute_difference_in_changes_between_members_as_percent_of_their_mean_size": 31.4}, "rev-vdW-DF2 against r²SCAN+rVV10": {"on_each_member's_sign": {"agree": 5, "disagree": 0}, "on_each_pair's_order": {"agree": 10, "disagree": 0}, "mean_difference": 0.258, "mean_absolute_difference_as_percent_of_the_mean_size": 15.2, "mean_absolute_difference_in_changes_between_members_as_percent_of_their_mean_size": 12.4}, "HSE06 against r²SCAN+rVV10": {"on_each_member's_sign": {"agree": 5, "disagree": 0}, "on_each_pair's_order": {"agree": 10, "disagree": 0}, "mean_difference": 0.33, "mean_absolute_difference_as_percent_of_the_mean_size": 19.4, "mean_absolute_difference_in_changes_between_members_as_percent_of_their_mean_size": 10.6}}}, {"quantity": "the rise of the vacuum level over the slab's inside, in eV", "methods_and_checks": [{"for": ["0.8 per nm², or 1/3 for each (1×1) cell of the unreconstructed face", "1.5 per nm², or 2/3 for each (1×1) cell of the unreconstructed face", "3.1 per nm², or 4/3 for each (1×1) cell of the unreconstructed face"], "about": "r²SCAN+rVV10, on the lowest structures that a search on learned potentials and DFT's relaxations found. A mean or a change counts from the starting surface. RPBE, rev-vdW-DF2 and HSE06 are single points on the r²SCAN+rVV10 structures and lattice, and of those only rev-vdW-DF2 has dispersion. The cell keeps the untreated lattice, so a modified layer can be strained. Energies have no zero-point, thermal or spin–orbit terms, and none is a barrier. These values haven't been checked against measurements."}, {"for": ["5.3 per nm², or 7/3 for each (1×1) cell of the unreconstructed face", "6.9 per nm², or 3 for each (1×1) cell of the unreconstructed face"], "about": "r²SCAN+rVV10, on the lowest structures that a search on learned potentials and DFT's relaxations found. A mean or a change counts from the starting surface. RPBE, rev-vdW-DF2 and HSE06 are single points on the r²SCAN+rVV10 structures and lattice, and of those only rev-vdW-DF2 has dispersion. The cell keeps the untreated lattice, so a modified layer can be strained. Energies have no zero-point, thermal or spin–orbit terms, and none is a barrier. These values haven't been checked against measurements. A rebuilt layer's shift of levels depends on the structure that its search ended in, which all the methods share. In 76 such layers a second search moved it by a mean 22% (0.24 eV) in r²SCAN+rVV10, and by up to 2 eV, with a change of sign. It moved 78 plain overlayers' shifts by a mean 4%, and seven of those by 0.05 to 0.5 eV."}], "members": [{"member": "0.8 per nm², or 1/3 for each (1×1) cell of the unreconstructed face", "r²SCAN+rVV10": 0.33, "RPBE": 0.35, "rev-vdW-DF2": 0.31, "HSE06": 0.34}, {"member": "1.5 per nm², or 2/3 for each (1×1) cell of the unreconstructed face", "r²SCAN+rVV10": 0.6, "RPBE": 0.62, "rev-vdW-DF2": 0.55, "HSE06": 0.61}, {"member": "3.1 per nm², or 4/3 for each (1×1) cell of the unreconstructed face", "r²SCAN+rVV10": 1.13, "RPBE": 1.16, "rev-vdW-DF2": 1.03, "HSE06": 1.17}, {"member": "5.3 per nm², or 7/3 for each (1×1) cell of the unreconstructed face", "r²SCAN+rVV10": 2.25, "RPBE": 2.24, "rev-vdW-DF2": 2.07, "HSE06": 2.36}, {"member": "6.9 per nm², or 3 for each (1×1) cell of the unreconstructed face", "r²SCAN+rVV10": 1.46, "RPBE": 1.5, "rev-vdW-DF2": 1.32, "HSE06": 1.55}], "agreement": {"margin": 0.03, "all methods": {"on_each_member's_sign": {"agree": 5, "disagree": 0}, "on_each_pair's_order": {"agree": 10, "disagree": 0}}, "RPBE against r²SCAN+rVV10": {"on_each_member's_sign": {"agree": 5, "disagree": 0}, "on_each_pair's_order": {"agree": 10, "disagree": 0}, "mean_difference": 0.02, "mean_absolute_difference_as_percent_of_the_mean_size": 2.1, "mean_absolute_difference_in_changes_between_members_as_percent_of_their_mean_size": 2.3}, "rev-vdW-DF2 against r²SCAN+rVV10": {"on_each_member's_sign": {"agree": 5, "disagree": 0}, "on_each_pair's_order": {"agree": 10, "disagree": 0}, "mean_difference": -0.098, "mean_absolute_difference_as_percent_of_the_mean_size": 8.5, "mean_absolute_difference_in_changes_between_members_as_percent_of_their_mean_size": 8.7}, "HSE06 against r²SCAN+rVV10": {"on_each_member's_sign": {"agree": 5, "disagree": 0}, "on_each_pair's_order": {"agree": 10, "disagree": 0}, "mean_difference": 0.052, "mean_absolute_difference_as_percent_of_the_mean_size": 4.5, "mean_absolute_difference_in_changes_between_members_as_percent_of_their_mean_size": 6.0}}}, {"quantity": "the energy to take off HfCl₄(g), in eV", "methods_and_checks": ["r²SCAN+rVV10. Each value is one local removal from the lowest structure that a search found, with ligands from within 5 Å. What stays behind was only relaxed, so a value is an upper bound, and can jump by several eV between members with the atom that was within reach and how well its hole heals. All the methods share those structures, so their agreement doesn't make such a jump a trend in etching. None has been checked against a measurement. RPBE, rev-vdW-DF2 and HSE06 are single points on the r²SCAN+rVV10 structures and lattice, and of those only rev-vdW-DF2 has dispersion. The cell keeps the untreated lattice, so a modified layer can be strained. Energies have no zero-point, thermal or spin–orbit terms, and none is a barrier."], "members": [{"member": "1.5 per nm², or 2/3 for each (1×1) cell of the unreconstructed face", "note": "Bonds cut: 6 Hf–O and 8 Hf–Cl. It had none of its 4 ligands, and took 4 from other atoms.", "r²SCAN+rVV10": 8.56, "RPBE": 4.1, "rev-vdW-DF2": 7.37, "HSE06": 6.81}, {"member": "3.1 per nm², or 4/3 for each (1×1) cell of the unreconstructed face", "note": "Bonds cut: 6 Hf–O and 6 Hf–Cl. It had 1 of its 4 ligands, and took 3 from other atoms.", "r²SCAN+rVV10": 6.13, "RPBE": 1.78, "rev-vdW-DF2": 5.12, "HSE06": 4.3}, {"member": "5.3 per nm², or 7/3 for each (1×1) cell of the unreconstructed face", "note": "Bonds cut: 3 Hf–Cl. It had 4 of its 4 ligands already.", "r²SCAN+rVV10": 1.32, "RPBE": -0.33, "rev-vdW-DF2": 1.02, "HSE06": 0.51}, {"member": "6.9 per nm², or 3 for each (1×1) cell of the unreconstructed face", "note": "Bonds cut: 5 Hf–Cl. It had 4 of its 4 ligands, but by the net change it left 1 of those behind, and took 1 from other atoms. With the rest in its lowest known form it would be 0.99 eV in r²SCAN+rVV10.", "r²SCAN+rVV10": 1.15, "RPBE": -0.61, "rev-vdW-DF2": 0.88, "HSE06": 0.26}], "agreement": {"margin": 0.03, "all methods": {"on_each_member's_sign": {"agree": 2, "disagree": 2}, "on_each_pair's_order": {"agree": 6, "disagree": 0}}, "RPBE against r²SCAN+rVV10": {"on_each_member's_sign": {"agree": 2, "disagree": 2}, "on_each_pair's_order": {"agree": 6, "disagree": 0}, "mean_difference": -3.06, "mean_absolute_difference_as_percent_of_the_mean_size": 71.2, "mean_absolute_difference_in_changes_between_members_as_percent_of_their_mean_size": 40.8}, "rev-vdW-DF2 against r²SCAN+rVV10": {"on_each_member's_sign": {"agree": 4, "disagree": 0}, "on_each_pair's_order": {"agree": 6, "disagree": 0}, "mean_difference": -0.693, "mean_absolute_difference_as_percent_of_the_mean_size": 16.1, "mean_absolute_difference_in_changes_between_members_as_percent_of_their_mean_size": 12.8}, "HSE06 against r²SCAN+rVV10": {"on_each_member's_sign": {"agree": 4, "disagree": 0}, "on_each_pair's_order": {"agree": 6, "disagree": 0}, "mean_difference": -1.32, "mean_absolute_difference_as_percent_of_the_mean_size": 30.8, "mean_absolute_difference_in_changes_between_members_as_percent_of_their_mean_size": 14.5}}}]}